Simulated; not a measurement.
{"formula": "TiRu3P2", "space_group": "Pmc2_1", "property": "orbital make-up of the electronic states", "method": {"name": "r²SCAN, with Löwdin's projections of the states", "program": "our DFT code", "known_error": "In our tests on 61 crystals, our DFT code and VASP agreed within 0.05 eV on a centre and 1 point on a share nine times in ten, but another choice of orbitals often changes a share by 10 to 60% of itself, and typically moves a centre by 0.1 eV, or by 0.3 for an early metal's d and 0.7 for a metal's p."}, "notes": ["Our DFT code projects the states on free atoms' orbitals, made orthogonal by Löwdin's method, and our own script averages over energy, so counts and shares are approximate.", "A shell's centre is the mean energy of the middle 80% of its filled states, over all its element's atoms, and its marks are the means around their 10% and 90% points. Its count includes its share of the bonds, so a formally empty shell has one too.", "Energies are from the Fermi level, and states are counted down to −12 eV, or −17 for Ti 3d and P 3p. A shell may have gaps between its marks, so its centre is a mean and needn't be a level. Weight in a distant band can pull a mark far out, and the centre too.", "Densities of states are of both spins, and are converged to about 5%, except beside narrow peaks and in dips. Those at the Fermi level are averaged over about 0.1 eV, so beside a steep edge they take in its tail.", "The rest of the states lies in shells that aren't named, such as most elements' outer s, or in no orbital, as between the atoms. Most metals' empty p shells aren't projected on, so their neighbours' counts and shares take in part of that weight."], "values": {"filled_shells": {"Ti 3d": {"electrons_per_atom": 2.9, "centre_eV": -2.46, "lower_mark_eV": -6.4, "upper_mark_eV": -0.6}, "Ru 4d": {"electrons_per_atom": 7.2, "centre_eV": -3.1, "lower_mark_eV": -6.2, "upper_mark_eV": -1.0}, "P 3p": {"electrons_per_atom": 3.4, "centre_eV": -5.62, "lower_mark_eV": -7.3, "upper_mark_eV": -2.3}}, "states_at_the_fermi_level_per_eV_per_atom": 0.27, "mean_states_per_eV_per_atom_in_ranges_from_the_fermi_level": {"−1.5 to 0 eV": 0.73, "−0.3 to 0 eV": 0.24, "0 to 0.3 eV": 0.33, "0 to 1.5 eV": 0.85}, "shares_at_the_fermi_level_percent": {"Ru 4d": 70, "Ti 3d": 19, "P 3p": 6, "the rest": 6}, "states_at_the_fermi_level_per_eV_per_atom_of_its_element": {"Ti 3d": 0.31, "Ru 4d": 0.38, "P 3p": 0.047}}, "structure": {"cell": {"a": 3.75, "b": 6.813, "c": 6.288}, "sites": [["Ti", "2a", 0, 0.0867, 0], ["Ru", "2a", 0, 0.317, 0.377], ["Ru", "2b", 0.5, 0.1933, 0.6737], ["Ru", "2b", 0.5, 0.4044, 0.0586], ["P", "2a", 0, 0.3805, 0.7414], ["P", "2b", 0.5, 0.132, 0.291]], "relaxed_in": "r²SCAN", "starting_structure": "a guess, made by putting other elements into another crystal's structure, and relaxing or resizing it with learned potentials"}, "ground_state": {"method": "r²SCAN", "program": "our DFT code", "energy_above_hull_meV_per_atom": 0, "magnetic_order": "none"}, "notes_on_the_results": {"notes": ["Within 1.5 eV of the Fermi level the density of states, per eV and atom and averaged over about 0.1 eV, is highest (1.59) at +1.35 eV. Within 1.5 eV of the Fermi level it is lowest (0.23) at −0.15 eV."]}, "run_times": {"this_property": ["Our DFT code, r²SCAN single point with density of states (12 atoms, 300 k-points, 1,980-point k-mesh for the density of states): 57 s on 16 vCPUs (AMD EPYC)."]}}